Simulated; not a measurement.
{"formula": "Ca2ScPt7Ge3", "space_group": "I-4m2", "property": "Bader charges", "method": {"name": "r²SCAN, with Bader's analysis of the density", "program": "our DFT code", "known_error": "In our tests on over 100 crystals, our DFT code's and VASP's mean charges of an element differed by 0.01 e in the median, and by about 0.3 e at most, in perchlorates, where our DFT code's match a calculation with all the electrons."}, "notes": ["Sites are numbered by element in the order of the structure's list, and are given only where an element's atoms differ by 0.05 e or more.", "A Bader charge is not an oxidation state: in a salt it's usually smaller, and in an alloy it also counts how the atoms share the space.", "Our own script averages the atoms' charges, and gives any maximum of the density on a bond between two like atoms of a non-metal or metalloid to those atoms.", "Electrons between the atoms, as in an electride, count as an atom's unless the density has a maximum there.", "The values leave out spin–orbit coupling."], "structure": {"cell": {"a": 4.062, "c": 28.748}, "sites": [["Ca", "4e", 0, 0, 0.1634], ["Sc", "2a", 0, 0, 0], ["Pt", "2b", 0, 0, 0.5], ["Pt", "4e", 0, 0, 0.2964], ["Pt", "4f", 0, 0.5, 0.0692], ["Pt", "4f", 0, 0.5, 0.5693], ["Ge", "2c", 0, 0.5, 0.25], ["Ge", "4e", 0, 0, 0.3811]], "relaxed_in": "r²SCAN", "starting_structure": "a guess, made by putting other elements into another crystal's structure, and relaxing or resizing it with learned potentials"}, "values": {"mean_charges_e": {"Ca": 1.46, "Sc": 1.74, "Pt": -0.81, "Ge": 0.35}, "charges_of_unlike_sites_e": {"Pt1": -0.63, "Pt2": -1.15, "Pt3": -0.69, "Pt4": -0.7, "Ge1": 0.29, "Ge2": 0.37}, "mean_basin_volumes_Å3": {"Ca": 13.0, "Sc": 9.3, "Pt": 22.1, "Ge": 15.7}}, "ground_state": {"method": "r²SCAN", "program": "our DFT code", "energy_above_hull_meV_per_atom": 0, "magnetic_order": "none"}, "run_times": {"this_property": ["Our DFT code, r²SCAN single point with Bader charges (13 atoms, 400 k-points): 63 s on 4 vCPUs (AMD EPYC)."]}}